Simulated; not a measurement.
{"material": "Fdd2 Ba₃P₄(010) on R-3m SmSI(0001)", "family": "junctions of semiconductors and insulators", "design": {"substrate": "SmSI", "film": "Ba3P4", "fit": 1}, "method": "One abrupt interface between two stoichiometric slabs in vacuum, at 0 K, with the film strained to the substrate. Indices are on the axes of each space group's standard setting. Each crystal was relaxed beforehand in r²SCAN+rVV10 in VASP. The learned potential PET-MAD ranked its faces and endings, and with D3 chose the arrangement, and but for magnetic metals and some other magnets set the film's thinning and inner displacements and each slab's far face, which DFT holds as they are. r²SCAN+rVV10 in our DFT code (PAW, 480 eV, dipole correction) relaxed up to 6 Å on each side of the interface, and the same atoms of each slab alone, for up to three pairs of endings. The values are those of the pair with the highest work of separation less the cost of its two cuts, which is the potential's less what the bare slabs gain in DFT. Band edges are those of the unstrained bulk crystals in HSE06, plus any spin–orbit shift from r²SCAN in VASP, lined up by the atoms' potentials in each slab's middle, and followed to the interface along any field there.", "check_against_measurements": {"summary": "The valence offsets were compared with published measurements on 103 pairs, whatever face was measured, and the conduction offsets on 40, many of them derived from measured gaps. They were 0.91 and 0.93 eV off (root mean square). Half of the valence offsets were within 0.38 eV, but 19 missed by over 1 eV, and the worst by 3.9 eV. Sorted afterwards, those with a face that is said to be made neutral by a partly filled plane, or with a warning of a field, did no better than predicting no change, and those with a gap of over 6 eV were about 1.2 eV off. The work and the dipole are unchecked. About a fifth of the library was added after this comparison: most of its magnets, ordered alloys and semimetals, every crystal of over 24 atoms, and those with Pr, Nd or a noble gas.", "properties": {"valence offset": {"bar": "missed, with a mean error in a change of 0.92 eV, against a bar of 0.35 and 1.76 for predicting no change", "least_change_taken_as_resolved": "0.95 eV"}, "conduction offset": {"bar": "missed, with a mean error in a change of 0.70 eV, against a bar of 0.35 and 1.42 for predicting no change", "least_change_taken_as_resolved": "0.95 eV"}}}, "known_limit": "Where our DFT code holds a lanthanide's 4f shell in the core, it uses pslibrary's PAW files with an added f projector. That projector was set by agreement with VASP, so a repeat in VASP isn't wholly independent. Our DFT code often warns that a k-mesh, which is shifted off Γ, lacks the crystal's symmetry. For 107 bulk crystals with that warning, the HSE06 gaps were within 0.1 eV of VASP's. Its effect on the slabs is untested.", "warnings": ["The 4f electrons of Sm are held in the core, as for a trivalent atom, by pslibrary's PAW files with an added f projector that was set by agreement with VASP.", "Nothing tests how far the two crystals would react in time, or whether this interface could be grown. Other faces, endings or oxygen contents can give very different values."], "caution": "Some of these results are doubtful; see the notes after them.", "substrate": {"formula": "SmSI", "space_group": "R-3m", "lattice_lengths_A": [4.557, 4.557, 32.732], "face": "(0001)", "cells_in_the_ending": 1, "outer_planes_before_relaxing": "I, Sm at 2.0 Å, S at 2.8 Å", "on_the_relaxed_bare_face": "each element's outermost atom lies at a depth of 0.0 Å for I, 2.0 Å for Sm and 2.8 Å for S", "hse06_gap_eV": 3.18, "r2scan_rvv10_gap_without_spin_orbit_coupling_eV": 2.68, "spin_orbit_coupling_included": true, "bare_ionisation_energy_eV": 6.58, "bare_electron_affinity_eV": 3.41}, "film": {"formula": "Ba3P4", "space_group": "Fdd2", "lattice_lengths_A": [14.824, 18.217, 6.184], "face": "(010)", "cells_in_the_ending": 1, "outer_planes_before_relaxing": "BaP, BaP₂ at 1.5 Å, BaP at 2.9 Å", "on_the_relaxed_bare_face": "each element's outermost atom lies at a depth of 0.0 Å for Ba and 0.2 Å for P", "note": "The lattice lengths are the unstrained crystal's, and the bare levels the strained film's.", "hse06_gap_eV": 1.07, "r2scan_rvv10_gap_without_spin_orbit_coupling_eV": 0.64, "spin_orbit_coupling_included": true, "bare_ionisation_energy_eV": 3.35, "bare_electron_affinity_eV": 2.28}, "fit": "2 cells of Ba₃P₄(010) on 5 of SmSI(0001), with [10-1] along [10-10], in 89.9 Å² and 130 atoms; the film is strained by +2.4% and −4.2% in the plane and +0.9% along its normal", "values": {"valence_offset_eV": 2.35, "conduction_offset_eV": 0.25, "work_of_separation_J_per_m2": 0.26, "shortest_distance_across_A": 3.6, "interface_dipole_eV": -0.88, "alignment": "staggered (type II), with the lower conduction edge in SmSI and the higher valence edge in Ba₃P₄"}, "standard_errors": {}, "definitions": {"valence_offset_eV": "The film's valence edge less the substrate's.", "conduction_offset_eV": "The film's conduction edge less the substrate's.", "work_of_separation_J_per_m2": "The energy to part the interface into two relaxed slabs, with the film still strained.", "shortest_distance_across_A": "The shortest distance between an atom of the substrate and one of the film.", "interface_dipole_eV": "How far joining raises the film's levels against the substrate's, from where a common vacuum level puts them."}, "search": ["the learned potential PET-MAD, with D3's dispersion, relaxed 32 placings, and has a work of separation of 0.43 J/m² for this one", "SmSI ends, before relaxing and in one cell of its face, in I, Sm at 2.0 Å, S at 2.8 Å", "Ba₃P₄ ends, before relaxing and in one cell of its face, in BaP, BaP₂ at 1.5 Å, BaP at 2.9 Å", "the potential has no spin, and was given Y in place of Sm"], "other_endings": [], "bonding": "shortest distance across 3.60 Å (P–I, the film's atom first); contacts within 1.17 times their covalent radii and 0.7 Å of both atoms' shortest: Ba–I 4.4 per nm² at 3.60–3.85 Å", "structure": {"cell_A": [[0.0, 7.892, 0.0], [-11.392, -3.946, 0.0], [0.0, 0.0, 56.0]], "symbols": "I Sm S S Sm I I Sm S S Sm I I Sm S S Sm I I Sm S S Sm I I Sm S S Sm I I Sm S S Sm I I Sm S S Sm I I Sm S S Sm I I Sm S S Sm I I Sm S S Sm I Ba P P Ba P P Ba Ba P P Ba P P Ba Ba P P Ba P P Ba Ba P P Ba P P Ba Ba P P Ba P P Ba Ba P P Ba P P Ba Ba P P Ba P P Ba Ba P P Ba P P Ba Ba P P Ba P P Ba Ba P P Ba P P Ba", "substrate_atoms": 60, "positions_from_the_learned_potential_A": [[-6.84, 3.95, 6.71], [-9.11, 2.63, 8.65], [-6.83, 1.32, 9.37], [-9.11, 2.63, 11.38], [-6.84, 1.32, 12.14], [-9.11, 0.0, 14.14], [-9.11, 2.63, 17.46], [-6.84, 1.32, 19.46], [-9.11, 0.0, 20.22], [-6.84, 1.31, 22.28], [-6.82, 3.95, 22.9], [-9.14, 2.62, 24.82], [-2.28, 3.95, 6.71], [-4.56, 2.63, 8.65], [-2.28, 1.32, 9.37], [-4.56, 2.63, 11.38], [-2.28, 1.32, 12.14], [-4.56, 0.0, 14.14], [-4.56, 2.63, 17.46], [-2.28, 1.32, 19.46], [-4.56, 0.0, 20.22], [-2.28, 1.33, 22.27], [-2.28, 3.94, 22.92], [-4.54, 2.64, 24.95], [-4.56, 0.0, 6.71], [-6.84, -1.32, 8.65], [-4.56, 5.26, 9.37], [-6.84, -1.32, 11.38], [-4.56, 5.26, 12.14], [-6.84, 3.95, 14.14], [-6.84, -1.32, 17.46], [-4.56, 5.26, 19.46], [-6.84, 3.95, 20.22], [-4.55, 5.27, 22.28], [-4.55, 0.01, 22.9], [-6.81, -1.31, 24.97], [-9.11, 0.0, 6.71], [-0.0, 2.63, 8.65], [-9.11, -2.63, 9.37], [-0.0, 2.63, 11.38], [-9.11, -2.63, 12.14], [-11.39, -3.95, 14.14], [-0.0, 2.63, 17.46], [-9.11, -2.63, 19.46], [-11.39, -3.95, 20.22], [-9.1, -2.62, 22.26], [-9.14, -0.01, 22.9], [-11.35, -1.37, 24.99], [-0.0, 0.0, 6.71], [-2.28, 6.58, 8.65], [-11.39, 1.32, 9.37], [-2.28, 6.58, 11.38], [-0.0, 5.26, 12.14], [-2.28, 3.95, 14.14], [-2.28, 6.58, 17.46], [-0.0, 5.26, 19.46], [-2.28, 3.95, 20.22], [-0.02, 5.25, 22.27], [-11.39, -3.94, 22.89], [-2.27, 6.62, 24.94], [-8.37, 3.99, 49.29], [-5.95, -1.76, 49.16], [-7.6, -1.14, 47.81], [-5.19, 0.87, 47.62], [-8.44, 1.01, 47.91], [-7.65, 2.58, 46.52], [-5.24, 4.76, 46.28], [-8.06, -0.08, 44.73], [-10.44, -2.36, 44.59], [-5.62, -1.91, 43.28], [-8.06, 3.96, 43.21], [-10.48, 1.83, 43.16], [-8.79, 1.29, 41.81], [-5.36, 0.96, 41.67], [-5.36, 4.9, 40.13], [-8.79, -2.66, 39.99], [-10.47, -2.11, 38.64], [-8.07, 0.01, 38.6], [-5.62, 2.03, 38.52], [-10.45, 1.6, 37.22], [-8.08, 3.85, 37.11], [-5.23, 0.89, 35.5], [-7.61, -1.36, 35.39], [-8.47, -2.9, 34.08], [-5.21, 4.94, 34.02], [-7.63, 2.82, 33.96], [-5.96, 2.29, 32.61], [-8.21, -0.04, 32.44], [-8.33, 3.97, 30.95], [-5.97, -1.69, 30.71], [-7.65, -1.11, 29.34], [-5.33, 1.13, 29.54], [-8.51, 1.05, 29.32], [-7.68, 2.65, 28.15], [-5.36, 4.8, 27.77], [-2.68, 5.96, 49.29], [-0.26, 0.21, 49.16], [-1.91, 0.84, 47.81], [-10.89, -1.1, 47.62], [-2.75, 2.99, 47.91], [-1.95, 4.55, 46.52], [-10.94, 2.79, 46.28], [-2.37, 1.9, 44.73], [-4.75, -0.38, 44.59], [-11.32, -3.89, 43.28], [-2.37, 5.93, 43.21], [-4.78, 3.81, 43.16], [-3.09, 3.26, 41.81], [-11.06, -1.02, 41.67], [-11.06, 2.93, 40.13], [-3.09, -0.69, 39.99], [-4.78, -0.14, 38.64], [-2.37, 1.99, 38.6], [-11.32, 0.05, 38.52], [-4.76, 3.57, 37.22], [-2.39, 5.82, 37.11], [-10.93, -1.08, 35.5], [-1.91, 0.61, 35.39], [-2.77, -0.93, 34.08], [-10.91, 2.97, 34.02], [-1.93, 4.79, 33.96], [-0.26, 4.26, 32.61], [-2.51, 1.93, 32.44], [-2.6, 5.93, 30.93], [-0.26, 0.29, 30.69], [-1.97, 0.86, 29.34], [-11.03, -0.85, 29.47], [-2.81, 3.02, 29.37], [-2.04, 4.58, 28.09], [-11.15, 2.85, 27.76]], "relaxed_positions_A": [[-6.84, 3.95, 6.71], [-9.11, 2.63, 8.65], [-6.83, 1.32, 9.37], [-9.11, 2.63, 11.38], [-6.84, 1.32, 12.14], [-9.11, 0.0, 14.14], [-9.11, 2.63, 17.46], [-6.84, 1.32, 19.46], [-9.11, 0.0, 20.22], [-6.84, 1.3, 22.3], [-6.82, 3.94, 23.0], [-9.12, 2.62, 24.95], [-2.28, 3.95, 6.71], [-4.56, 2.63, 8.65], [-2.28, 1.32, 9.37], [-4.56, 2.63, 11.38], [-2.28, 1.32, 12.14], [-4.56, 0.0, 14.14], [-4.56, 2.63, 17.46], [-2.28, 1.32, 19.46], [-4.56, 0.0, 20.22], [-2.28, 1.33, 22.29], [-2.27, 3.94, 23.05], [-4.54, 2.61, 25.07], [-4.56, 0.0, 6.71], [-6.84, -1.32, 8.65], [-4.56, 5.26, 9.37], [-6.84, -1.32, 11.38], [-4.56, 5.26, 12.14], [-6.84, 3.95, 14.14], [-6.84, -1.32, 17.46], [-4.56, 5.26, 19.46], [-6.84, 3.95, 20.22], [-4.54, 5.26, 22.31], [-4.55, 0.01, 23.01], [-6.82, -1.32, 25.08], [-9.11, 0.0, 6.71], [-0.0, 2.63, 8.65], [-9.11, -2.63, 9.37], [0.0, 2.63, 11.38], [-9.11, -2.63, 12.14], [-11.39, -3.95, 14.14], [0.0, 2.63, 17.46], [-9.11, -2.63, 19.46], [-11.39, -3.95, 20.22], [-9.09, -2.62, 22.29], [-9.14, -0.0, 23.01], [-11.35, -1.36, 25.1], [-0.0, 0.0, 6.71], [-2.28, 6.58, 8.65], [-11.39, 1.32, 9.37], [-2.28, 6.58, 11.38], [0.0, 5.26, 12.14], [-2.28, 3.95, 14.14], [-2.28, 6.58, 17.46], [0.0, 5.26, 19.46], [-2.28, 3.95, 20.22], [-0.03, 5.25, 22.29], [-11.38, -3.94, 22.99], [-2.27, 6.64, 25.04], [-8.41, 4.0, 49.38], [-5.99, -1.76, 49.25], [-7.64, -1.13, 47.9], [-5.23, 0.88, 47.7], [-8.48, 1.02, 48.0], [-7.68, 2.59, 46.6], [-5.28, 4.77, 46.37], [-8.1, -0.07, 44.81], [-10.48, -2.35, 44.68], [-5.66, -1.91, 43.36], [-8.1, 3.96, 43.3], [-10.51, 1.84, 43.24], [-8.82, 1.29, 41.9], [-5.4, 0.96, 41.76], [-5.4, 4.91, 40.22], [-8.82, -2.65, 40.08], [-10.51, -2.1, 38.73], [-8.1, 0.02, 38.68], [-5.66, 2.03, 38.61], [-10.49, 1.61, 37.31], [-8.12, 3.86, 37.2], [-5.27, 0.9, 35.59], [-7.64, -1.35, 35.48], [-8.5, -2.89, 34.17], [-5.25, 4.95, 34.11], [-7.66, 2.83, 34.05], [-5.98, 2.28, 32.7], [-8.21, -0.05, 32.51], [-8.31, 3.95, 31.03], [-6.0, -1.7, 30.78], [-7.66, -1.11, 29.36], [-5.35, 1.13, 29.64], [-8.54, 1.05, 29.35], [-7.65, 2.68, 28.23], [-5.35, 4.82, 27.93], [-2.71, 5.97, 49.38], [-0.29, 0.22, 49.25], [-1.94, 0.84, 47.9], [-10.93, -1.1, 47.7], [-2.79, 2.99, 48.0], [-1.99, 4.56, 46.6], [-10.98, 2.79, 46.37], [-2.4, 1.9, 44.81], [-4.78, -0.38, 44.68], [-11.35, -3.88, 43.36], [-2.4, 5.94, 43.3], [-4.82, 3.81, 43.24], [-3.13, 3.27, 41.9], [-11.1, -1.01, 41.76], [-11.1, 2.94, 40.22], [-3.13, -0.68, 40.08], [-4.81, -0.13, 38.73], [-2.41, 1.99, 38.68], [-11.35, 0.06, 38.61], [-4.79, 3.58, 37.31], [-2.42, 5.83, 37.2], [-10.96, -1.08, 35.59], [-1.95, 0.62, 35.48], [-2.81, -0.92, 34.17], [-10.95, 2.98, 34.11], [-1.97, 4.8, 34.05], [-0.28, 4.25, 32.7], [-2.5, 1.92, 32.51], [-2.6, 5.91, 31.02], [-0.3, 0.27, 30.76], [-1.99, 0.86, 29.36], [-11.05, -0.85, 29.59], [-2.83, 3.01, 29.41], [-2.02, 4.6, 28.16], [-11.12, 2.86, 27.93]], "largest_force_eV_per_A": 0.02}, "notes_on_the_results": {"warnings": ["The joined cell has next to no gap in r²SCAN, so the offsets depend on how the states there are filled."]}, "run_times": ["structure search with the learned potential PET-MAD and D3 (130 atoms): 120 s on 16 vCPUs (Intel Xeon).", "r²SCAN+rVV10 potentials and edges of a bulk crystal in our DFT code, 2 runs (6 to 14 atoms): 8 to 18 s each on 16 vCPUs (AMD EPYC, Intel Xeon).", "HSE06 band edges of a bulk crystal in our DFT code (6 atoms): 45 s on 16 vCPUs (AMD EPYC).", "HSE06 band edges of a bulk crystal in our DFT code (14 atoms): 19 s on 16 vCPUs (AMD EPYC).", "r²SCAN+rVV10 relaxation of a slab in our DFT code, 3 runs (60 to 130 atoms): 45 to 600 s each on 16 vCPUs (AMD EPYC, Intel Xeon).", "r²SCAN+rVV10 single point of a slab in our DFT code, 3 runs (60 to 130 atoms): 29 to 346 s each on 16 vCPUs (AMD EPYC, Intel Xeon)."]}